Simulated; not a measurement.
{"property": "nucleation of a metal on a surface: a small cluster, flat against heaped", "metal": "Al", "atoms": 3, "substrate": "θ-TaN(0001), with a full layer of NH in the places of the next N", "series": ["Al clusters on θ-TaN(0001), with a full layer of NH in the places of the next N, by the number of atoms", "Clusters of 3 atoms on θ-TaN(0001), with a full layer of NH in the places of the next N, by the metal", "Clusters of 3 Al atoms, by the substrate"], "slab": "The slab was cut from the bulk crystal, with 7 atomic layers, and Ta outermost on both sides before its top was covered. The lowest 3 are held at the bulk's places. Its cell has 108 atoms. θ-TaN has the structure of WC, and isn't the usual hexagonal phase, ε. Barrier films are mostly cubic or amorphous. The full, ordered layer is an idealised ending.", "method": "Plane-wave PAW DFT, with a dipole correction, a 3×3 k-mesh and 0.15 eV of Gaussian smearing, from which the energies are extrapolated to none. PBEsol (cutoff 510 eV) chose the structures. r²SCAN+rVV10 (510 eV) and RPBE (510 eV) relaxed those again wherever they give a value, with no wider search. All are on r²SCAN+rVV10's lattice. In the DFT code each final energy had a search for lower electronic states with collinear spins, which doesn't try every magnetic order. There is no spin–orbit, zero-point or thermal term, and no vibrations were calculated. The free atom is in each method's lowest state, which needn't be the real atom's.", "search": "The learned potentials PET-MAD-S v1.6.0 and PET-OMat-S v1.0.0 (with D3) and a third one relaxed 454 random, grown and altered starts, some of them as deep as the lone adatom, and any that split or came within 4.3 Å of its periodic image was dropped. PBEsol at 450 eV on a 2×2 k-mesh shifted off Γ began to relax 40 of their low structures, and went on with 19, of which 4 had the full settings. A potential also chose some of the relaxations' steps, but every structure here ends on DFT's own forces (at most 0.06 eV/Å, or 0.08 in the other relaxed methods).", "definitions": "A cluster is heaped if an atom sits on top of others, or stands over 1.2 Å above one and clearly further from the slab, so an upright one counts. Any other is called flat, and can be tilted, puckered or even three-dimensional. Either may be a saddle. One under which a bond of the slab has parted counts apart, as reacted. Reactions, alloying and defects weren't searched for. But for their difference, the energies are of the lower of flat and heaped, and a positive binding is a gain.", "known_errors": "This method missed our own marks against measurements. In r²SCAN+rVV10, dimers' binding on metals had a median error of 47% (0.09 eV; always guessing the measured median gives 34%), too strong in 6 of 14, with the right sign in 10 of 11 changes over 0.1 eV. Lone atoms' binding, nearly all on metals, had a median error of 26% (0.53 eV; always guessing the measured median gives 15%), too strong in 21 of 26, with the right sign in 48 of 62 changes over 0.1 eV. Whether the flat cluster of six is the lower gave the observed wetting in 50 of 59 pairs, and wrongly said 'wets' in 9 and 'does not wet' in 0, while guessing that metals alone are wetted gets 50. No nitride, silica or passivated face was among these. A search of twice the effort from another seed, on 25 random pairs of this sort, ended over 0.1 eV lower for 8 of 129 structures and as much higher for 1 (by at most 1.2 eV, or 11% of that one's binding against free atoms). It found 6 forms that the first hadn't, and missed 3. With a denser mesh (and a metal one layer thicker) or a wider sheet, the binding per atom of 12 clusters of four against free atoms moved by at most 0.09 eV (2%). Heaped less flat moved by at most 0.11 eV (10% of its mean size), but for one case whose new search missed the lowest heap, by 2.0 eV.", "doubts": ["Some of these results are doubtful; see the notes after them."], "energies_eV": {"heaped less flat, for the whole cluster (positive if flat is lower)": {"PBEsol": -0.1, "r²SCAN+rVV10": 0.04, "RPBE": -0.49}, "binding per atom, against lone adatoms": {"PBEsol": -0.47, "r²SCAN+rVV10": -0.61, "RPBE": -0.36}, "binding of the last atom, against a lone adatom": {"PBEsol": -0.81, "r²SCAN+rVV10": -1.13, "RPBE": -0.41}, "energy per atom over the bulk metal": {"PBEsol": 0.5, "r²SCAN+rVV10": 0.35, "RPBE": 0.55}, "binding per atom, against free atoms": {"PBEsol": 3.31, "r²SCAN+rVV10": 3.39, "RPBE": 2.6}}, "agreement_on_the_sign": {"heaped less flat, for the whole cluster (positive if flat is lower)": "too close to tell, as a value is within 0.05 eV of zero", "binding per atom, against lone adatoms": "all 3 methods agree"}, "reacted_over_the_lowest_intact_in_PBEsol_eV": -1.94, "structures_in_PBEsol": {"surface_cell_ang": [[10.15, 0.0], [-5.07, 8.79]], "flat": {"shape": "planar", "raised_atoms": 0, "distances_between_neighbours_ang": [2.85, 2.9], "each_atom's_nearest_in_the_slab_ang": ["N 1.96, N 1.96, N 2.06", "N 1.93, N 1.98, N 2.01", "N 1.92, N 1.98, N 2.11"], "heights_over_the_clean_slab's_highest_atom_but_H_ang": [1.32, 1.25, 1.29], "largest_move_of_a_slab_atom_but_H_ang": 0.23, "bader_charge_e": 4.19, "atoms'_Hirshfeld_moments_muB": [0.0, 0.0, 0.0], "moment_of_the_cell_muB": 0.0, "work_function_eV": 3.66, "binding_within_the_cluster_lifted_off_and_frozen_eV": 3.55, "binding_of_that_frozen_cluster_to_the_slab_eV": 6.29, "distance_to_its_periodic_image_ang": 5.1, "atoms_from_its_middle_ang": ["Al 0.79 -0.46 0.04", "Al -1.70 -1.94 -0.04", "Al 0.92 2.40 0.00"], "nearest_slab_atoms_ang": ["N 2.46 2.40 -1.15", "N -2.51 -0.59 -1.15", "N -0.07 0.89 -1.09", "N 2.39 -0.53 -1.10", "N 0.03 3.77 -1.11", "N -2.52 -3.39 -1.12", "N 0.01 -2.00 -1.09", "H -0.92 1.11 -0.53", "H 0.44 -2.76 -0.52", "H 3.22 2.34 -0.46", "H -2.85 -3.98 -0.34", "H -2.90 0.08 -0.45", "H 3.18 -0.50 -0.43", "H -0.40 4.40 -0.42", "Ta -0.87 -0.53 -2.54", "Ta 1.68 0.94 -2.51", "Ta -3.43 -2.00 -2.49", "Ta 1.68 3.89 -2.51", "Ta -0.87 -3.48 -2.52", "Ta -0.88 2.41 -2.53", "Ta 1.69 -2.00 -2.53", "H -5.06 -1.98 -0.23"]}, "heaped": {"shape": "planar", "raised_atoms": 1, "distances_between_neighbours_ang": [2.65, 2.65, 3.0], "each_atom's_nearest_in_the_slab_ang": ["N 1.92, N 1.93, N 2.05", "N 1.92, N 1.93, N 2.05", "H 2.49"], "heights_over_the_clean_slab's_highest_atom_but_H_ang": [1.24, 1.24, 3.11], "largest_move_of_a_slab_atom_but_H_ang": 0.21, "bader_charge_e": 2.8, "atoms'_Hirshfeld_moments_muB": [0.0, 0.0, 0.0], "moment_of_the_cell_muB": 0.0, "work_function_eV": 3.72, "binding_within_the_cluster_lifted_off_and_frozen_eV": 4.2, "binding_of_that_frozen_cluster_to_the_slab_eV": 5.73, "distance_to_its_periodic_image_ang": 7.7, "atoms_from_its_middle_ang": ["Al -1.49 0.43 -0.62", "Al 1.11 -1.07 -0.62", "Al 0.37 0.64 1.25"], "nearest_slab_atoms_ang": ["N 0.28 -2.42 -1.72", "N -2.23 -0.97 -1.72", "N -2.23 1.84 -1.71", "N 2.71 -1.01 -1.71", "N 0.28 0.49 -1.66", "H -0.17 -3.04 -1.02", "H -2.55 -1.66 -1.02", "H -2.56 2.53 -1.01", "H 3.47 -0.95 -1.01", "H 0.74 1.27 -1.13", "Ta 1.96 -2.51 -3.08", "Ta -3.15 0.44 -3.08", "Ta -0.60 -1.03 -3.10", "Ta -0.60 1.92 -3.11", "Ta 1.96 0.44 -3.11", "H 2.80 -3.92 -0.82", "H -4.79 0.47 -0.82"]}, "reacted": {"shape": "planar", "distances_between_neighbours_ang": [2.84, 2.99, 2.99], "each_atom's_nearest_in_the_slab_ang": ["H 1.59, N 1.88, N 1.88, N 1.94", "N 1.92, N 1.97, N 1.99", "N 1.92, N 1.97, N 1.99"], "heights_over_the_clean_slab's_highest_atom_but_H_ang": [1.11, 1.23, 1.23], "slab_bonds_parted": {"H–N": 1}, "largest_move_of_a_slab_atom_but_H_ang": 0.19, "bader_charge_e": 5.28, "atoms'_Hirshfeld_moments_muB": [0.0, -0.2, -0.2], "moment_of_the_cell_muB": -0.5, "work_function_eV": 3.62, "distance_to_its_periodic_image_ang": 7.7, "atoms_from_its_middle_ang": ["Al 0.88 1.52 -0.08", "Al -1.67 -0.05 0.04", "Al 0.79 -1.47 0.04"], "nearest_slab_atoms_ang": ["H 0.98 1.70 1.50", "N 0.04 2.90 -1.04", "N 2.49 1.48 -1.04", "N 0.04 -2.87 -1.05", "N -2.51 -1.40 -1.05", "N 0.02 0.04 -1.00", "N -2.49 1.39 -1.02", "N 2.45 -1.46 -1.02", "H -2.85 -2.07 -0.33", "H -0.37 -3.50 -0.33", "H 3.23 1.44 -0.32", "H -0.37 3.52 -0.32", "H -2.84 2.06 -0.31", "H 3.20 -1.43 -0.31", "Ta 1.72 2.98 -2.41", "Ta 1.72 0.01 -2.42", "Ta -0.85 1.49 -2.42", "Ta -0.84 -1.46 -2.41", "Ta 1.71 -2.94 -2.39", "Ta -3.40 0.01 -2.39", "H 2.51 4.35 -0.14", "H 2.51 -4.31 -0.14", "H -4.99 0.01 -0.14"]}}, "lone_adatom": {"binding_against_the_free_atom_eV": {"PBEsol": 3.78, "r²SCAN+rVV10": 4.0, "RPBE": 2.96}, "in_PBEsol": {"each_atom's_nearest_in_the_slab_ang": ["N 1.90, N 1.90, N 1.90"], "heights_over_the_clean_slab's_highest_atom_but_H_ang": [1.12], "largest_move_of_a_slab_atom_but_H_ang": 0.16, "bader_charge_e": 1.61, "atoms'_Hirshfeld_moments_muB": [0.5], "moment_of_the_cell_muB": 0.8, "work_function_eV": 3.07}}, "free_atom's_unpaired_electrons": {"PBEsol": 1.0, "r²SCAN+rVV10": 1.0, "RPBE": 1.0}, "bulk_metal_cohesive_energy_eV": {"PBEsol": 3.81, "r²SCAN+rVV10": 3.74, "RPBE": 3.16}, "clean_slab_in_PBEsol": {"work_function_eV": 2.85}, "other_runs": "Those of the lone adatom, the clean slab and the other references are in this pair's record of two atoms, and each smaller cluster's in its own.", "notes_on_the_results": {"doubts": ["The lone adatom is only metastable. A separate search found one that stretches or opens a bond of the surface, and is more strongly bound by 0.87 eV in r²SCAN+rVV10 (18% of its binding) and 0.94 eV in RPBE (24% of its binding).", "With 3 Al a reacted structure lies lower in PBEsol, so the intact ones that the energies use are only metastable.", "The program questioned the state or energy of the flat cluster of 2 in r²SCAN+rVV10 (unconfirmed_state), the flat cluster in r²SCAN+rVV10 (unconfirmed_state) and the clean slab in r²SCAN+rVV10 (lower_energy_magnetic_state).", "The clean slab is magnetic in r²SCAN+rVV10, which may be an artefact, and the energies there include whatever of that magnetism the metal quenches."]}, "run_times": ["relaxations with a learned potential, and not DFT, 4 runs (111 atoms): 1 to 22 s each on one shared H100.", "search for a cluster's structures on the learned potential PET-MAD-S v1.6.0 (111 atoms): 386 s on 8 vCPUs (Intel Xeon).", "search for a cluster's structures on the learned potential PET-OMat-S v1.0.0 (111 atoms): 534 s on 8 vCPUs (AMD EPYC).", "PBEsol points of a first look at a cluster, in the DFT code, 7 runs (111 atoms): 95 to 541 s each on 8 vCPUs (AMD EPYC, AMD EPYC 9755, Intel Xeon).", "PBEsol points of a first look at a cluster (first steps chosen on PET-MAD-S v1.6.0, corrected to them), in the DFT code, 8 runs (111 atoms): 95 to 234 s each on 8 vCPUs (AMD EPYC, AMD EPYC 9755, Intel Xeon).", "PBEsol points of a first look at a cluster (first steps chosen on PET-OMat-S v1.0.0, corrected to them), in the DFT code, 10 runs (111 atoms): 107 to 334 s each on 8 vCPUs (AMD EPYC, AMD EPYC 9755, Intel Xeon).", "PBEsol points that relax a cluster (first steps chosen on PET-MAD-S v1.6.0, corrected to them), in the DFT code, 2 runs (111 atoms): 100 to 135 s each on 8 vCPUs (AMD EPYC, AMD EPYC 9755).", "PBEsol points that relax a cluster, with the search for lower states, in the DFT code (111 atoms): 847 s on 32 vCPUs (AMD EPYC 9755).", "PBEsol points that relax a cluster, with the search for lower states (first steps chosen on PET-MAD-S v1.6.0, corrected to them), in the DFT code, 3 runs (111 atoms): 519 to 710 s each on 32 vCPUs (AMD EPYC 9755, Intel Xeon).", "search for a cluster's structures at the lone adatom's depth, on the learned potential PET-MAD-S v1.6.0, 3 runs (111 atoms): 111 to 139 s each on 16 vCPUs (AMD EPYC, Intel Xeon).", "search for a cluster's structures at the lone adatom's depth, on the learned potential PET-OMat-S v1.0.0, 3 runs (111 atoms): 55 to 81 s each on 16 vCPUs (AMD EPYC, Intel Xeon).", "PBEsol points that relax a cluster (first steps chosen on PET-OMat-S v1.0.0, corrected to them), in the DFT code (111 atoms): 78 s on 8 vCPUs (AMD EPYC).", "PBEsol points of a first look at a cluster (first steps chosen on PET-MAD-S v1.6.0, corrected to them), in the DFT code, 4 runs (111 atoms): 23 to 47 s each on one H100.", "PBEsol points of a first look at a cluster (first steps chosen on PET-OMat-S v1.0.0, corrected to them), in the DFT code, 7 runs (111 atoms): 17 to 36 s each on one H100.", "PBEsol points that relax a cluster (first steps chosen on PET-MAD-S v1.6.0, corrected to them), in the DFT code, 2 runs (111 atoms): 17 to 19 s each on one H100.", "r²SCAN+rVV10 points that relax a cluster, with the search for lower states, in the DFT code (111 atoms): 5,459 s on 32 vCPUs (AMD EPYC 9755).", "RPBE points that relax a cluster, with the search for lower states, in the DFT code (111 atoms): 821 s on 32 vCPUs (AMD EPYC 9755).", "PBEsol single points of a cluster lifted off its slab, with the search for lower states, in the DFT code, 2 runs (3 atoms): 34 to 78 s each on 8 vCPUs (AMD EPYC, Intel Xeon).", "r²SCAN+rVV10 points that relax a cluster, with the search for lower states (first steps chosen on PET-MAD-S v1.6.0, corrected to them), in the DFT code (111 atoms): 2,505 s on 32 vCPUs (Intel Xeon).", "RPBE points that relax a cluster, with the search for lower states (first steps chosen on PET-MAD-S v1.6.0, corrected to them), in the DFT code (111 atoms): 757 s on 32 vCPUs (AMD EPYC 9755)."]}